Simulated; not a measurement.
{"material": "I4/mmm HfH₂(101) on Fm-3m Na₂Te(111)", "family": "metals on semiconductors and insulators", "design": {"substrate": "Na2Te", "film": "HfH2", "fit": 1}, "method": "One abrupt interface between two stoichiometric slabs in vacuum, at 0 K, with the film strained to the substrate. Indices are on the axes of each space group's standard setting. Each crystal was relaxed beforehand in r²SCAN+rVV10 in VASP. The learned potential PET-MAD ranked its faces and endings, and with D3 chose the arrangement, and but for magnetic metals and some other magnets set the film's thinning and inner displacements and each slab's far face, which DFT holds as they are. r²SCAN+rVV10 in our DFT code (PAW, 480 eV, dipole correction) relaxed up to 6 Å on each side of the interface, and the same atoms of each slab alone, for up to three pairs of endings. The values are those of the pair with the highest work of separation less the cost of its two cuts, which is the potential's less what the bare slabs gain in DFT. Band edges are those of the unstrained bulk crystals in HSE06, plus any spin–orbit shift from r²SCAN in VASP, lined up by the atoms' potentials in each slab's middle, and followed to the interface along any field there.", "check_against_measurements": {"summary": "The barriers were compared with published measurements on 249 pairs, whatever face was measured and with a pair's two barriers related by its measured gap, and were 0.45 eV off for electrons and 0.53 for holes (root mean square), with the largest misses on wide gaps. Their differences between two substrates under one metal beat predicting none, though for electrons only narrowly without the gaps of over 5 eV, but those between two metals on one substrate didn't: they were 0.44 eV off against 0.38, though 70% of those measured at 0.2 eV or more had the right sign. The works were compared with those of 62 pairs, mostly from liquid drops on ceramics or glass and then raised by 28% (the median by which the solid metals' calculated surface energies exceed their liquids' measured surface tensions), and were 0.76 J/m² too high on average, most of all on nitrides, SiC and diamond, and their differences were worse than predicting none (1.04 against 0.54 J/m²). The dipole is unchecked. Where two metals' barriers were calculated to differ by 0.65 eV or more, the measured difference was typically a third of that, so a ranking of metals is the calculation's, and may not hold in real contacts. The 25 electron barriers that were calculated at 0.6 eV or less, with 1.5 eV or more for holes, were 0.5 eV too low on average. About a fifth of the library was added after this comparison: most of its magnets, ordered alloys and semimetals, every crystal of over 24 atoms, and those with Pr, Nd or a noble gas. Eleven electron barriers with those metals, seven of them Cr's, were then 0.77 eV off, or 0.43 without Cr on BN, which was 2.2 eV too low. Three more were stopped unfinished.", "properties": {"electron barrier": {"bar": "missed, with an error in a change of substrate of 0.63 eV, against a bar of 0.40 and 1.31 for predicting no change", "least_change_taken_as_resolved": "0.65 eV"}, "hole barrier": {"bar": "missed, with an error in a change of substrate of 0.80 eV, against a bar of 0.40 and 1.71 for predicting no change", "least_change_taken_as_resolved": "0.8 eV"}}, "failed": {"a barrier's change between two metals on one substrate": "an error of 0.44 eV, against a bar of 0.40 and 0.38 for predicting no change", "work of separation": "an error in a change of 1.04 J/m², against a bar of 0.45 and 0.54 for predicting no change"}}, "known_limit": "Against measurements of liquid metals on crystals with a gap, this method's works of separation did worse than predicting no change. They are those of ideal, clean faces, and can be many times the measured ones, above all on diamond, SiC and nitrides. Our DFT code often warns that a k-mesh, which is shifted off Γ, lacks the crystal's symmetry. For 107 bulk crystals with that warning, the HSE06 gaps were within 0.1 eV of VASP's. Its effect on the slabs is untested.", "warnings": ["Nothing tests how far the two crystals would react in time, or whether this interface could be grown. Other faces, endings or oxygen contents can give very different values."], "substrate": {"formula": "Na2Te", "space_group": "Fm-3m", "lattice_lengths_A": [7.223, 7.223, 7.223], "face": "(111)", "cells_in_the_ending": 1, "outer_planes_before_relaxing": "Na, Te at 1.0 Å, Na at 2.1 Å", "on_the_relaxed_bare_face": "each element's outermost atom lies at a depth of 0.0 Å for Na and 0.8 Å for Te", "hse06_gap_eV": 2.72, "r2scan_rvv10_gap_without_spin_orbit_coupling_eV": 2.66, "spin_orbit_coupling_included": true, "bare_ionisation_energy_eV": 4.41, "bare_electron_affinity_eV": 1.69}, "film": {"formula": "HfH2", "space_group": "I4/mmm", "lattice_lengths_A": [3.45, 3.45, 4.309], "face": "(101)", "cells_in_the_ending": 1, "outer_planes_before_relaxing": "H, Hf at 0.7 Å, H at 1.3 Å, H at 2.7 Å", "on_the_relaxed_bare_face": "each element's outermost atom lies at a depth of 0.0 Å for H and 0.8 Å for Hf", "note": "The lattice lengths are the unstrained crystal's, and the bare levels the strained film's.", "bare_work_function_eV": 3.73}, "fit": "7 cells of HfH₂(101) on 3 of Na₂Te(111), with [31-3] along [1-21], in 67.8 Å² and 129 atoms; the film is strained by +4.9% and −3.1% in the plane and −0.8% along its normal", "values": {"electron_barrier_eV": 0.56, "hole_barrier_eV": 2.16, "work_of_separation_J_per_m2": 0.39, "shortest_distance_across_A": 2.31, "interface_dipole_eV": 1.48}, "standard_errors": {}, "definitions": {"electron_barrier_eV": "The substrate's conduction edge less the Fermi level.", "hole_barrier_eV": "The Fermi level less the substrate's valence edge.", "work_of_separation_J_per_m2": "The energy to part the interface into two relaxed slabs, with the film still strained.", "shortest_distance_across_A": "The shortest distance between an atom of the substrate and one of the film.", "interface_dipole_eV": "How far joining raises the film's levels against the substrate's, from where a common vacuum level puts them."}, "search": ["the learned potential PET-MAD, with D3's dispersion, relaxed 32 placings, and has a work of separation of 0.56 J/m² for this one", "Na₂Te ends, before relaxing and in one cell of its face, in Na, Te at 1.0 Å, Na at 2.1 Å", "HfH₂ ends, before relaxing and in one cell of its face, in H, Hf at 0.7 Å, H at 1.3 Å, H at 2.7 Å"], "other_endings": [], "bonding": "shortest distance across 2.31 Å (H–Na, the film's atom first); contacts within 1.17 times their covalent radii and 0.7 Å of both atoms' shortest: Hf–Te 3.0 per nm² at 3.55–3.65 Å", "structure": {"cell_A": [[0.0, 8.847, 0.0], [-7.662, -4.423, 0.0], [0.0, 0.0, 43.2]], "symbols": "Na Te Na Na Te Na Na Te Na Na Te Na Na Te Na Na Te Na Na Te Na Na Te Na Na Te Na Na Te Na Na Te Na Na Te Na Na Te Na Na Te Na Na Te Na H Hf H H Hf H H Hf H H Hf H H Hf H H Hf H H Hf H H Hf H H Hf H H Hf H H Hf H H Hf H H Hf H H Hf H H Hf H H Hf H H Hf H H Hf H H Hf H H Hf H H Hf H H Hf H H Hf H H Hf H H Hf H H Hf H H Hf H H Hf H", "substrate_atoms": 45, "positions_from_the_learned_potential_A": [[-2.55, 1.48, 6.64], [-5.1, 2.95, 7.51], [-5.1, 0.01, 8.61], [-5.11, 2.95, 10.67], [-5.11, 0.0, 11.72], [-2.55, 1.47, 12.77], [-5.11, 0.0, 14.85], [-2.55, 1.47, 15.89], [-5.11, 2.95, 16.94], [-2.55, 1.47, 19.02], [-5.11, 2.95, 20.06], [-5.12, -0.01, 21.02], [-5.1, 2.92, 23.14], [-5.17, -0.1, 24.18], [-2.63, 1.48, 24.82], [-5.11, -2.95, 6.64], [-7.66, -1.47, 7.51], [-7.65, -4.42, 8.61], [-0.0, 2.95, 10.67], [0.0, 0.0, 11.72], [-5.11, -2.95, 12.77], [0.0, 0.0, 14.85], [-5.11, 5.9, 15.89], [0.0, 2.95, 16.94], [-5.11, 5.9, 19.02], [0.0, 2.95, 20.06], [-7.66, -4.41, 21.02], [-0.0, 2.92, 23.06], [-0.03, 0.06, 24.19], [-5.11, 5.79, 24.8], [-7.66, 1.48, 6.64], [-2.55, 7.37, 7.51], [-2.55, 4.43, 8.61], [-2.56, 7.37, 10.67], [-2.55, 4.42, 11.72], [-0.0, 5.9, 12.77], [-2.55, 4.42, 14.85], [0.0, 5.9, 15.89], [-2.55, 7.37, 16.94], [0.0, 5.9, 19.02], [-2.55, -1.47, 20.06], [-2.54, 4.41, 21.02], [-2.55, 7.35, 23.11], [-2.46, 4.37, 24.19], [-7.59, 1.49, 24.81], [-1.11, 0.21, 36.56], [-0.75, 7.16, 35.78], [-1.47, 2.09, 35.12], [-0.73, 6.99, 33.77], [-1.45, 1.91, 33.05], [-1.08, 0.0, 32.4], [-1.43, 1.81, 31.02], [-1.06, -0.11, 30.4], [-0.7, 6.81, 29.74], [-1.07, -0.22, 28.32], [-2.92, 0.37, 27.77], [-1.54, 1.62, 26.89], [-6.58, 2.11, 36.56], [-6.22, 0.21, 35.78], [-6.95, 3.99, 35.12], [-6.2, 0.04, 33.77], [-6.92, 3.81, 33.05], [-6.56, 1.9, 32.4], [-6.91, 3.66, 31.03], [-6.54, 1.74, 30.39], [-6.18, -0.14, 29.6], [-6.55, 1.62, 28.33], [-0.71, 6.7, 27.77], [-6.91, 3.46, 27.01], [-4.39, -0.42, 36.56], [-4.03, -2.32, 35.78], [-4.76, 1.46, 35.12], [-4.01, 6.36, 33.77], [-4.73, 1.28, 33.05], [-4.37, -0.63, 32.4], [-4.71, 1.17, 31.03], [-4.38, -0.74, 30.39], [-4.02, 6.19, 29.73], [-4.39, -0.88, 28.32], [-6.16, -0.26, 27.51], [-4.67, 1.06, 27.0], [-5.49, 5.27, 36.56], [-5.12, 3.37, 35.78], [-5.85, -1.7, 35.12], [-5.1, 3.2, 33.77], [-5.83, -1.88, 33.05], [-5.46, 5.06, 32.4], [-5.84, -2.0, 31.02], [-5.49, 4.94, 30.38], [-5.09, 3.03, 29.71], [-5.51, 4.83, 28.33], [-7.31, -3.43, 27.52], [-5.76, -2.22, 26.88], [-3.3, 2.74, 36.56], [-2.94, 0.84, 35.78], [-3.66, 4.62, 35.12], [-2.91, 0.67, 33.77], [-3.64, 4.44, 33.05], [-3.27, 2.53, 32.4], [-3.66, 4.33, 31.03], [-3.25, 2.44, 30.38], [-2.89, 0.52, 29.73], [-3.24, 2.32, 28.33], [-5.1, 2.9, 27.71], [-3.7, 4.19, 27.01], [-2.2, 5.9, 36.56], [-1.84, 4.0, 35.78], [-2.57, -1.07, 35.12], [-1.82, 3.83, 33.77], [-2.55, -1.25, 33.05], [-2.18, 5.69, 32.4], [-2.54, -1.36, 31.04], [-2.18, 5.55, 30.4], [-1.81, 3.66, 29.6], [-2.17, 5.43, 28.32], [-4.0, 6.04, 27.76], [-2.54, 7.33, 27.03], [-0.02, 3.37, 36.56], [-7.31, -2.95, 35.78], [-0.38, 5.25, 35.12], [-7.29, -3.12, 33.77], [-0.36, 5.07, 33.05], [-7.65, -1.26, 32.4], [-0.35, 4.93, 31.03], [-7.65, -1.38, 30.3], [-7.29, -3.3, 29.6], [-7.65, -1.49, 28.2], [-1.82, 3.57, 27.51], [-0.33, 4.89, 26.87]], "relaxed_positions_A": [[-2.55, 1.48, 6.64], [-5.1, 2.95, 7.51], [-5.1, 0.01, 8.61], [-5.11, 2.95, 10.67], [-5.11, 0.0, 11.72], [-2.55, 1.47, 12.77], [-5.11, 0.0, 14.85], [-2.55, 1.47, 15.89], [-5.11, 2.95, 16.94], [-2.55, 1.47, 19.02], [-5.11, 2.95, 20.06], [-5.12, -0.01, 21.06], [-5.11, 2.93, 23.14], [-5.13, -0.05, 24.15], [-2.58, 1.5, 24.88], [-5.11, -2.95, 6.64], [-7.66, -1.47, 7.51], [-7.65, -4.42, 8.61], [-0.0, 2.95, 10.67], [0.0, 0.0, 11.72], [-5.11, -2.95, 12.77], [0.0, 0.0, 14.85], [-5.11, 5.9, 15.89], [0.0, 2.95, 16.94], [-5.11, 5.9, 19.02], [0.0, 2.95, 20.06], [-7.66, -4.41, 21.08], [-0.01, 2.92, 23.15], [-0.02, 0.0, 24.2], [-5.15, 5.85, 24.84], [-7.66, 1.48, 6.64], [-2.55, 7.37, 7.51], [-2.55, 4.43, 8.61], [-2.56, 7.37, 10.67], [-2.55, 4.42, 11.72], [0.0, 5.9, 12.77], [-2.55, 4.42, 14.85], [0.0, 5.9, 15.89], [-2.55, 7.37, 16.94], [0.0, 5.9, 19.02], [-2.55, -1.47, 20.06], [-2.54, 4.42, 21.06], [-2.55, 7.35, 23.17], [-2.53, 4.4, 24.16], [-7.61, 1.42, 24.87], [-1.14, 0.5, 36.64], [-0.77, 7.45, 35.87], [-1.5, 2.38, 35.2], [-0.75, 7.28, 33.85], [-1.48, 2.2, 33.13], [-1.11, 0.29, 32.48], [-1.44, 1.89, 31.09], [-1.06, -0.05, 30.48], [-0.7, 6.85, 29.83], [-1.05, -0.29, 28.41], [-2.92, 0.27, 27.88], [-1.52, 1.53, 26.97], [-6.61, 2.4, 36.64], [-6.25, 0.49, 35.87], [-6.97, 4.27, 35.2], [-6.23, 0.33, 33.85], [-6.95, 4.09, 33.13], [-6.58, 2.18, 32.48], [-6.92, 3.76, 31.1], [-6.54, 1.81, 30.48], [-6.18, -0.12, 29.69], [-6.53, 1.57, 28.43], [-0.7, 6.61, 27.9], [-6.91, 3.39, 27.08], [-4.42, -0.13, 36.64], [-4.06, -2.03, 35.87], [-4.79, 1.74, 35.2], [-4.04, 6.65, 33.85], [-4.76, 1.57, 33.13], [-4.39, -0.35, 32.48], [-4.71, 1.26, 31.11], [-4.38, -0.68, 30.47], [-4.02, 6.23, 29.8], [-4.39, -0.96, 28.4], [-6.17, -0.32, 27.64], [-4.66, 0.96, 27.08], [-5.52, 5.56, 36.64], [-5.15, 3.65, 35.87], [-5.88, -1.41, 35.2], [-5.13, 3.49, 33.85], [-5.86, -1.59, 33.13], [-5.49, 5.34, 32.48], [-5.85, -1.91, 31.09], [-5.48, 5.0, 30.45], [-5.1, 3.06, 29.76], [-5.51, 4.76, 28.42], [-7.28, -3.51, 27.61], [-5.75, -2.26, 26.95], [-3.33, 3.03, 36.64], [-2.96, 1.13, 35.87], [-3.69, 4.9, 35.2], [-2.94, 0.96, 33.85], [-3.67, 4.73, 33.13], [-3.3, 2.81, 32.48], [-3.66, 4.41, 31.11], [-3.25, 2.5, 30.45], [-2.89, 0.55, 29.82], [-3.23, 2.25, 28.42], [-5.08, 2.82, 27.79], [-3.68, 4.1, 27.06], [-2.23, 6.19, 36.64], [-1.87, 4.29, 35.87], [-2.6, -0.78, 35.2], [-1.85, 4.12, 33.85], [-2.57, -0.96, 33.13], [-2.21, 5.97, 32.48], [-2.55, -1.26, 31.12], [-2.18, 5.62, 30.49], [-1.8, 3.69, 29.69], [-2.17, 5.36, 28.42], [-3.99, 5.94, 27.86], [-2.53, 7.24, 27.06], [-0.04, 3.66, 36.64], [-7.34, -2.67, 35.87], [-0.41, 5.54, 35.2], [-7.32, -2.83, 33.85], [-0.38, 5.36, 33.13], [-7.68, -0.98, 32.48], [-0.36, 5.03, 31.1], [-7.65, -1.32, 30.41], [-7.29, -3.26, 29.68], [-7.64, -1.55, 28.31], [-1.81, 3.48, 27.64], [-0.34, 4.8, 26.94]], "largest_force_eV_per_A": 0.061}, "run_times": ["structure search with the learned potential PET-MAD and D3 (129 atoms): 135 s on 16 vCPUs (Intel Xeon).", "r²SCAN+rVV10 potentials and edges of a bulk crystal in our DFT code (3 atoms): 5 s on 16 vCPUs (AMD EPYC).", "HSE06 band edges of a bulk crystal in our DFT code (3 atoms): 6 s on 16 vCPUs (AMD EPYC).", "r²SCAN+rVV10 relaxation of a slab in our DFT code, 3 runs (45 to 129 atoms): 28 to 666 s each on 16 vCPUs (Intel Xeon).", "r²SCAN+rVV10 single point of a slab in our DFT code, 3 runs (45 to 129 atoms): 68 to 288 s each on 16 vCPUs (Intel Xeon)."]}